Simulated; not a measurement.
{"material": "F-43m ScNiBi(110) on Fd-3m C(110)", "family": "junctions of semiconductors and insulators", "design": {"substrate": "C", "film": "ScNiBi", "fit": 1}, "method": "One abrupt interface between two stoichiometric slabs in vacuum, at 0 K, with the film strained to the substrate. Indices are on the axes of each space group's standard setting. Each crystal was relaxed beforehand in r²SCAN+rVV10 in VASP. The learned potential PET-MAD ranked its faces and endings, and with D3 chose the arrangement, and but for magnetic metals and some other magnets set the film's thinning and inner displacements and each slab's far face, which DFT holds as they are. r²SCAN+rVV10 in our DFT code (PAW, 480 eV, dipole correction) relaxed up to 6 Å on each side of the interface, and the same atoms of each slab alone, for up to three pairs of endings. The values are those of the pair with the highest work of separation less the cost of its two cuts, which is the potential's less what the bare slabs gain in DFT. A bare slab of diamond, Si, Ge or SiC is then run again, as a single point, from alternating spins on its atoms that lack a fourth neighbour. If that lowers it by over 0.02 J/m², the joined cell is run from the same start. A cell that spin lowers by over 0.005 J/m², and leaves with a force of over 0.3 eV/Å, is relaxed again with it, and each cell's lowest state counts. That is done for the first pair of endings, and for any other that trails it by less than the first's bare slabs gain plus 0.15 J/m², and their ranking then counts each joined cell's gain too. Band edges are those of the unstrained bulk crystals in HSE06, plus any spin–orbit shift, lined up by the atoms' potentials in each slab's middle, and followed to the interface along any field there. The spin–orbit shifts of ScNiBi are HSE06's own, on that build. They're how far the whole zone's edges move, against the mean potential, when the coupling is turned on.", "check_against_measurements": {"summary": "The valence offsets were compared with published measurements on 103 pairs, whatever face was measured, and the conduction offsets on 40, many of them derived from measured gaps. They were 0.91 and 0.93 eV off (root mean square). Half of the valence offsets were within 0.38 eV, but 19 missed by over 1 eV, and the worst by 3.9 eV. Sorted afterwards, those with a face that is said to be made neutral by a partly filled plane, or with a warning of a field, did no better than predicting no change, and those with a gap of over 6 eV were about 1.2 eV off. The work and the dipole are unchecked. About a fifth of the library was added after this comparison: most of its magnets, ordered alloys and semimetals, every crystal of over 24 atoms, and those with Pr, Nd or a noble gas.", "properties": {"valence offset": {"bar": "missed, with a mean error in a change of 0.92 eV, against a bar of 0.35 and 1.76 for predicting no change", "least_change_taken_as_resolved": "0.95 eV"}, "conduction offset": {"bar": "missed, with a mean error in a change of 0.70 eV, against a bar of 0.35 and 1.42 for predicting no change", "least_change_taken_as_resolved": "0.95 eV"}}}, "known_limit": "Our DFT code often warns that a k-mesh, which is shifted off Γ, lacks the crystal's symmetry. For 107 bulk crystals with that warning, the HSE06 gaps were within 0.1 eV of VASP's. Its effect on the slabs is untested.", "warnings": ["Nothing tests how far the two crystals would react in time, or whether this interface could be grown. Other faces, endings or oxygen contents can give very different values."], "caution": "Some of these results are doubtful; see the notes after them.", "substrate": {"formula": "C", "space_group": "Fd-3m", "lattice_lengths_A": [3.559, 3.559, 3.559], "face": "(110)", "cells_in_the_ending": 1, "outer_planes_before_relaxing": "C₂, C₂ at 1.3 Å, C₂ at 2.5 Å", "hse06_gap_eV": 5.3, "r2scan_rvv10_gap_without_spin_orbit_coupling_eV": 4.34, "spin_orbit_coupling_included": false, "bare_ionisation_energy_eV": 6.65, "bare_electron_affinity_eV": 1.35}, "film": {"formula": "ScNiBi", "space_group": "F-43m", "lattice_lengths_A": [6.195, 6.195, 6.195], "face": "(110)", "cells_in_the_ending": 1, "outer_planes_before_relaxing": "ScNiBi, ScNiBi at 2.2 Å", "on_the_relaxed_bare_face": "each element's outermost atom lies at a depth of 0.0 Å for Bi, 0.4 Å for Sc and 0.4 Å for Ni", "note": "The lattice lengths are the unstrained crystal's, and the bare levels the strained film's.", "hse06_gap_eV": 0.17, "r2scan_rvv10_gap_without_spin_orbit_coupling_eV": 0.26, "spin_orbit_coupling_included": true, "bare_ionisation_energy_eV": 3.81, "bare_electron_affinity_eV": 3.64}, "fit": "1 cell of ScNiBi(110) on 3 of C(110), with [1-10] along [1-1-2], in 26.9 Å² and 105 atoms; the film is strained by −0.5% and −0.5% in the plane and +0.5% along its normal", "values": {"valence_offset_eV": 1.15, "conduction_offset_eV": -3.99, "work_of_separation_J_per_m2": 2.9, "shortest_distance_across_A": 2.08, "interface_dipole_eV": -1.69, "alignment": "straddling (type I), with the lower conduction edge in ScNiBi and the higher valence edge in ScNiBi"}, "standard_errors": {}, "definitions": {"valence_offset_eV": "The film's valence edge less the substrate's.", "conduction_offset_eV": "The film's conduction edge less the substrate's.", "work_of_separation_J_per_m2": "The energy to part the interface into two relaxed slabs, with the film still strained.", "shortest_distance_across_A": "The shortest distance between an atom of the substrate and one of the film.", "interface_dipole_eV": "How far joining raises the film's levels against the substrate's, from where a common vacuum level puts them."}, "search": ["the learned potential PET-MAD, with D3's dispersion, relaxed 32 placings, and has a work of separation of 2.99 J/m² for this one", "C ends, before relaxing and in one cell of its face, in C₂, C₂ at 1.3 Å, C₂ at 2.5 Å", "ScNiBi ends, before relaxing and in one cell of its face, in ScNiBi, ScNiBi at 2.2 Å", "the far face of C, away from the interface, is capped with hydrogen, which the count of atoms includes"], "other_endings": [], "bonding": "shortest distance across 2.08 Å (Ni–C, the film's atom first); contacts within 1.17 times their covalent radii and 0.7 Å of both atoms' shortest: Ni–C 11.2 per nm² at 2.08–2.21 Å, Sc–C 14.9 per nm² at 2.20–2.50 Å, Bi–C 3.7 per nm² at 2.30 Å", "structure": {"cell_A": [[2.516, 3.559, 0.0], [-5.033, 3.559, 0.0], [0.0, 0.0, 51.2]], "symbols": "C C C C C C C C C C C C C C C C C C C C C C H H C C C C C C C C C C C C C C C C C C C C C C H H C C C C C C C C C C C C C C C C C C C C C C H H Sc Ni Bi Sc Ni Bi Sc Ni Bi Sc Ni Bi Sc Ni Bi Sc Ni Bi Sc Ni Bi Sc Ni Bi Sc Ni Bi Sc Ni Bi Sc Ni Bi", "substrate_atoms": 72, "positions_from_the_learned_potential_A": [[-1.26, 6.21, 7.75], [-2.52, 5.36, 7.75], [-2.52, 4.44, 8.98], [-1.26, 3.56, 8.98], [-1.26, 6.23, 10.23], [-2.52, 5.34, 10.23], [-2.52, 4.45, 11.49], [-1.26, 3.56, 11.49], [-3.77, 2.67, 12.75], [-2.52, 5.34, 12.75], [-2.52, 4.45, 14.01], [-1.26, 3.56, 14.01], [-3.77, 2.67, 15.26], [-2.52, 5.34, 15.26], [-2.52, 4.45, 16.52], [-1.26, 3.56, 16.52], [-1.26, 6.22, 17.77], [-2.52, 5.34, 17.77], [-2.51, 4.42, 19.04], [-1.26, 3.55, 19.06], [-1.27, 6.17, 20.22], [-2.51, 5.38, 20.21], [-3.78, 3.25, 6.84], [-2.52, 4.76, 6.84], [1.26, 2.65, 7.75], [-0.0, 1.8, 7.75], [-0.0, 0.89, 8.98], [-3.78, 3.56, 8.98], [1.26, 2.67, 10.23], [0.0, 1.78, 10.23], [0.0, 0.89, 11.49], [-3.77, 3.56, 11.49], [1.26, 2.67, 12.75], [0.0, 1.78, 12.75], [-0.0, 0.89, 14.01], [-3.77, 3.56, 14.01], [1.26, 2.67, 15.26], [0.0, 1.78, 15.26], [0.0, 0.89, 16.52], [-3.77, 3.56, 16.52], [1.26, 2.68, 17.77], [0.0, 1.79, 17.78], [0.01, 0.89, 19.03], [-3.77, 3.57, 19.03], [1.29, 2.68, 20.25], [0.0, 1.79, 20.31], [1.26, 3.25, 6.84], [-0.0, 1.2, 6.84], [-1.26, 2.65, 7.75], [-2.52, 1.8, 7.75], [-0.0, 4.44, 8.98], [1.26, 3.56, 8.98], [-1.26, 2.67, 10.23], [0.0, 5.34, 10.23], [0.0, 4.45, 11.49], [1.26, 3.56, 11.49], [-1.26, 2.67, 12.75], [0.0, 5.34, 12.75], [0.0, 4.45, 14.01], [1.26, 3.56, 14.01], [-1.26, 2.67, 15.26], [0.0, 5.34, 15.26], [0.0, 4.45, 16.52], [1.26, 3.56, 16.52], [-1.26, 2.67, 17.78], [-0.0, 5.34, 17.79], [-0.01, 4.44, 19.06], [1.26, 3.58, 19.03], [-1.27, 2.62, 20.3], [-2.53, 1.8, 20.37], [-1.26, 3.25, 6.84], [-0.0, 4.76, 6.84], [0.02, 2.96, 44.06], [0.01, 0.3, 43.98], [-2.53, 4.76, 44.36], [-3.85, 3.02, 42.03], [-1.33, 3.92, 41.98], [-1.34, 1.25, 41.95], [-0.07, 3.02, 39.78], [-0.06, 0.35, 39.77], [-2.58, 4.8, 39.79], [-3.84, 3.02, 37.6], [-1.32, 3.91, 37.6], [-1.32, 1.24, 37.6], [-0.07, 3.02, 35.4], [-0.07, 0.35, 35.39], [-2.58, 4.8, 35.4], [-3.84, 3.02, 33.19], [-1.32, 3.91, 33.19], [-1.32, 1.24, 33.2], [-0.07, 3.02, 30.99], [-0.07, 0.35, 30.99], [-2.58, 4.8, 30.99], [-3.84, 3.02, 28.79], [-1.32, 3.91, 28.79], [-1.32, 1.24, 28.79], [-0.05, 3.03, 26.58], [-0.07, 0.35, 26.6], [-2.59, 4.79, 26.62], [-3.85, 2.96, 24.48], [-1.26, 3.9, 24.47], [-1.24, 1.27, 24.3], [-0.07, 3.42, 22.0], [0.04, 0.21, 21.67], [-2.73, 4.74, 22.44]], "relaxed_positions_A": [[-1.26, 6.21, 7.75], [-2.52, 5.36, 7.75], [-2.52, 4.44, 8.98], [-1.26, 3.56, 8.98], [-1.26, 6.23, 10.23], [-2.52, 5.34, 10.23], [-2.52, 4.45, 11.49], [-1.26, 3.56, 11.49], [-3.77, 2.67, 12.75], [-2.52, 5.34, 12.75], [-2.52, 4.45, 14.01], [-1.26, 3.56, 14.01], [-3.77, 2.67, 15.26], [-2.52, 5.34, 15.26], [-2.52, 4.45, 16.52], [-1.26, 3.56, 16.52], [-1.26, 6.22, 17.77], [-2.51, 5.34, 17.78], [-2.51, 4.41, 19.04], [-1.25, 3.54, 19.06], [-1.27, 6.18, 20.23], [-2.51, 5.38, 20.2], [-3.78, 3.25, 6.84], [-2.52, 4.76, 6.84], [1.26, 2.65, 7.75], [-0.0, 1.8, 7.75], [-0.0, 0.89, 8.98], [-3.78, 3.56, 8.98], [1.26, 2.67, 10.23], [0.0, 1.78, 10.23], [0.0, 0.89, 11.49], [-3.77, 3.56, 11.49], [1.26, 2.67, 12.75], [0.0, 1.78, 12.75], [0.0, 0.89, 14.01], [-3.77, 3.56, 14.01], [1.26, 2.67, 15.26], [0.0, 1.78, 15.26], [0.0, 0.89, 16.52], [-3.77, 3.56, 16.52], [1.26, 2.67, 17.78], [0.0, 1.79, 17.78], [0.01, 0.9, 19.03], [-3.77, 3.57, 19.04], [1.31, 2.67, 20.26], [0.0, 1.78, 20.31], [1.26, 3.25, 6.84], [-0.0, 1.2, 6.84], [-1.26, 2.65, 7.75], [-2.52, 1.8, 7.75], [-0.0, 4.44, 8.98], [1.26, 3.56, 8.98], [-1.26, 2.67, 10.23], [0.0, 5.34, 10.23], [0.0, 4.45, 11.49], [1.26, 3.56, 11.49], [-1.26, 2.67, 12.75], [0.0, 5.34, 12.75], [0.0, 4.45, 14.01], [1.26, 3.56, 14.01], [-1.26, 2.67, 15.26], [0.0, 5.34, 15.26], [0.0, 4.45, 16.52], [1.26, 3.56, 16.52], [-1.26, 2.66, 17.78], [-0.0, 5.34, 17.79], [-0.02, 4.44, 19.06], [1.26, 3.58, 19.04], [-1.28, 2.61, 20.3], [-2.54, 1.81, 20.38], [-1.26, 3.25, 6.84], [-0.0, 4.76, 6.84], [0.0, 2.97, 44.02], [-0.0, 0.3, 43.94], [-2.54, 4.77, 44.32], [-3.86, 3.03, 41.99], [-1.34, 3.92, 41.95], [-1.35, 1.26, 41.91], [-0.08, 3.03, 39.74], [-0.07, 0.36, 39.73], [-2.59, 4.81, 39.75], [-3.85, 3.03, 37.56], [-1.34, 3.92, 37.56], [-1.33, 1.25, 37.56], [-0.08, 3.03, 35.36], [-0.08, 0.36, 35.36], [-2.59, 4.81, 35.36], [-3.85, 3.03, 33.16], [-1.34, 3.92, 33.16], [-1.33, 1.25, 33.16], [-0.08, 3.03, 30.96], [-0.08, 0.36, 30.96], [-2.59, 4.81, 30.96], [-3.85, 3.03, 28.76], [-1.34, 3.92, 28.75], [-1.33, 1.25, 28.76], [-0.07, 3.04, 26.54], [-0.08, 0.36, 26.55], [-2.6, 4.8, 26.59], [-3.86, 2.97, 24.44], [-1.3, 3.93, 24.43], [-1.26, 1.28, 24.29], [-0.08, 3.43, 21.95], [0.05, 0.21, 21.69], [-2.73, 4.74, 22.4]], "largest_force_eV_per_A": 0.067}, "spins_of_the_dangling_bonds": ["from a start with alternating spins, and in our DFT code's spheres, the 6 atoms with dangling bonds on C's joining face keep 0.26 µB, of both signs, when it's bare, and next to none in the joined cell", "spin on the dangling bonds of its joining face lowers C's bare slab by 0.31 J/m², once it's relaxed again", "starting the dangling bonds with spin lowers the joined cell by next to nothing"], "notes_on_the_results": {"warnings": ["Alone, the slab of C has states deep in its gap, as a face that isn't fully reconstructed does. Its bare levels, the dipole and the work may therefore be far from a real surface's, and so may the line-up where the crystals hardly bond.", "Spin–orbit coupling may close or invert ScNiBi's gap, so its edges may be out by a few tenths of an eV.", "The joined cell has next to no gap in r²SCAN, so the offsets depend on how the states there are filled.", "The dangling bonds' spins were started only in the collinear ways that the method names, on structures that were found without them. r²SCAN often favours magnetism too much, and the real face may have none.", "The comparison with measurements had no search of the whole zone, and took every spin–orbit shift from r²SCAN, so it doesn't test how the edges of ScNiBi are found here."]}, "run_times": ["structure search with the learned potential PET-MAD and D3 (105 atoms): 317 s on 16 vCPUs (AMD EPYC).", "r²SCAN+rVV10 potentials and edges of a bulk crystal in our DFT code, 2 runs (2 to 3 atoms): 7 to 10 s each on 16 vCPUs (AMD EPYC).", "HSE06 band edges of a bulk crystal in our DFT code, 2 runs (2 to 3 atoms): 4 to 7 s each on 16 vCPUs (AMD EPYC).", "r²SCAN+rVV10 relaxation of a slab in our DFT code, 3 runs (33 to 105 atoms): 75 to 794 s each on 16 vCPUs (AMD EPYC, Intel Xeon).", "r²SCAN+rVV10 single point of a slab in our DFT code, 3 runs (33 to 105 atoms): 14 to 113 s each on 16 vCPUs (AMD EPYC, Intel Xeon).", "r²SCAN+rVV10 single point of a slab, from further starts of its spins, in our DFT code, 3 runs (72 to 105 atoms): 45 to 712 s each on 16 vCPUs (Intel Xeon).", "r²SCAN+rVV10 relaxation of a slab, from further starts of its spins, in our DFT code (72 atoms): 919 s on 16 vCPUs (Intel Xeon).", "HSE06 band edges of C, at listed points and over the zone, in our DFT code (2 atoms): 6 s on 16 vCPUs (AMD EPYC).", "HSE06 band edges of ScNiBi, at listed points and over the zone, in our DFT code (3 atoms): 16 s on 16 vCPUs (Intel Xeon).", "HSE06 band edges of ScNiBi over the zone, without and with spin–orbit coupling, each started from r²SCAN, in our DFT code (3 atoms): 32 s on 16 vCPUs (Intel Xeon)."]}